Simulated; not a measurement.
{"series": "Adsorption of ethyl compounds, EtX, on chlorinated rutile TiO₂(110), with 2.6 terminal Cl and 2.6 bridging Cl per nm²", "what_changes": "the head group X", "about": "These values are gathered from the members' own records, and the series may have further members that aren't given here. A pair of members is compared in the methods that have both. The methods disagree on it if two put it in opposite orders, each by more than any stated margin, and it's otherwise too close to tell if one is within that margin. Signs are counted likewise. A percentage is null where the mean size is within the margin. Agreement between methods doesn't show that they're right.", "quantities": [{"quantity": "adsorption energy, in eV", "methods_and_checks": ["Plane-wave PAW DFT, with one adsorbate in a periodic slab's cell. A learned potential proposed the poses, r²SCAN+rVV10 relaxed the best, and the other functionals took its lowest structure, which they relaxed again on metals and left as it was elsewhere, so another form may be lower in them. Each value is for the lowest structure found in which the adsorbate stays whole, counted from the clean slab and the free adsorbate, and is negative for binding. A member that reacted in every start, or in effect in its lowest structure, is missing. Reactions weren't searched for and no barrier was calculated, so a member with no remark on a lower product may be only metastable too. Members can also differ in their cell, as each one's coverage shows, and unlike surfaces in their slab's thickness and in how fully they're ended."], "members": [{"member": "C2H6", "note": "0.9 per nm²; H partly bonded to the surface's Ti at 2.39 Å; its class is unchecked against measurements", "r²SCAN+rVV10": -0.5, "rev-vdW-DF2": -0.4, "RPBE-D3": -0.45, "HSE06-D3": -0.53, "ωB97M-V": -0.55}, {"member": "EtOH", "note": "0.9 per nm²; O bonded to the surface's Ti at 2.07 Å, hydrogen-bonded; its class is unchecked against measurements", "r²SCAN+rVV10": -1.62, "rev-vdW-DF2": -1.42, "RPBE-D3": -1.27, "HSE06-D3": -1.61, "ωB97M-V": -1.66}, {"member": "EtSH", "note": "0.9 per nm²; S bonded to the surface's Ti at 2.66 Å, hydrogen-bonded; its class is unchecked against measurements", "r²SCAN+rVV10": -1.29, "rev-vdW-DF2": -1.15, "RPBE-D3": -1.11, "HSE06-D3": -1.42, "ωB97M-V": -1.33}], "agreement": {"margin": 0.05, "all methods": {"on_each_member's_sign": {"agree": 3, "disagree": 0}, "on_each_pair's_order": {"agree": 3, "disagree": 0}}, "rev-vdW-DF2 against r²SCAN+rVV10": {"on_each_member's_sign": {"agree": 3, "disagree": 0}, "on_each_pair's_order": {"agree": 3, "disagree": 0}, "mean_difference": 0.147, "mean_absolute_difference_as_percent_of_the_mean_size": 12.9, "mean_absolute_difference_in_changes_between_members_as_percent_of_their_mean_size": 8.9}, "RPBE-D3 against r²SCAN+rVV10": {"on_each_member's_sign": {"agree": 3, "disagree": 0}, "on_each_pair's_order": {"agree": 3, "disagree": 0}, "mean_difference": 0.193, "mean_absolute_difference_as_percent_of_the_mean_size": 17.0, "mean_absolute_difference_in_changes_between_members_as_percent_of_their_mean_size": 26.8}, "HSE06-D3 against r²SCAN+rVV10": {"on_each_member's_sign": {"agree": 3, "disagree": 0}, "on_each_pair's_order": {"agree": 3, "disagree": 0}, "mean_difference": -0.05, "mean_absolute_difference_as_percent_of_the_mean_size": 5.0, "mean_absolute_difference_in_changes_between_members_as_percent_of_their_mean_size": 12.5}, "ωB97M-V against r²SCAN+rVV10": {"on_each_member's_sign": {"agree": 3, "disagree": 0}, "on_each_pair's_order": {"agree": 3, "disagree": 0}, "mean_difference": -0.0433, "mean_absolute_difference_as_percent_of_the_mean_size": 3.8, "mean_absolute_difference_in_changes_between_members_as_percent_of_their_mean_size": 0.9}}}]}